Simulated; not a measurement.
{"material": "P6₃/mmc Ti₂InN(0001) on F-43m BAs(110)", "family": "metals on semiconductors and insulators", "design": {"substrate": "BAs", "film": "Ti2InN", "fit": 1}, "method": "One abrupt interface between two stoichiometric slabs in vacuum, at 0 K, with the film strained to the substrate. Indices are on the axes of each space group's standard setting. Each crystal was relaxed beforehand in r²SCAN+rVV10 in VASP. The learned potential PET-MAD ranked its faces and endings, and with D3 chose the arrangement, and but for magnetic metals and some other magnets set the film's thinning and inner displacements and each slab's far face, which DFT holds as they are. r²SCAN+rVV10 in our DFT code (PAW, 480 eV, dipole correction) relaxed up to 6 Å on each side of the interface, and the same atoms of each slab alone, for up to three pairs of endings. The values are those of the pair with the highest work of separation less the cost of its two cuts, which is the potential's less what the bare slabs gain in DFT. Band edges are those of the unstrained bulk crystals in HSE06, plus any spin–orbit shift from r²SCAN in VASP, lined up by the atoms' potentials in each slab's middle, and followed to the interface along any field there.", "check_against_measurements": {"summary": "The barriers were compared with published measurements on 249 pairs, whatever face was measured and with a pair's two barriers related by its measured gap, and were 0.45 eV off for electrons and 0.53 for holes (root mean square), with the largest misses on wide gaps. Their differences between two substrates under one metal beat predicting none, though for electrons only narrowly without the gaps of over 5 eV, but those between two metals on one substrate didn't: they were 0.44 eV off against 0.38, though 70% of those measured at 0.2 eV or more had the right sign. The works were compared with those of 62 pairs, mostly from liquid drops on ceramics or glass and then raised by 28% (the median by which the solid metals' calculated surface energies exceed their liquids' measured surface tensions), and were 0.76 J/m² too high on average, most of all on nitrides, SiC and diamond, and their differences were worse than predicting none (1.04 against 0.54 J/m²). The dipole is unchecked. Where two metals' barriers were calculated to differ by 0.65 eV or more, the measured difference was typically a third of that, so a ranking of metals is the calculation's, and may not hold in real contacts. The 25 electron barriers that were calculated at 0.6 eV or less, with 1.5 eV or more for holes, were 0.5 eV too low on average. About a fifth of the library was added after this comparison: most of its magnets, ordered alloys and semimetals, every crystal of over 24 atoms, and those with Pr, Nd or a noble gas. Eleven electron barriers with those metals, seven of them Cr's, were then 0.77 eV off, or 0.43 without Cr on BN, which was 2.2 eV too low. Three more were stopped unfinished.", "properties": {"electron barrier": {"bar": "missed, with an error in a change of substrate of 0.63 eV, against a bar of 0.40 and 1.31 for predicting no change", "least_change_taken_as_resolved": "0.65 eV"}, "hole barrier": {"bar": "missed, with an error in a change of substrate of 0.80 eV, against a bar of 0.40 and 1.71 for predicting no change", "least_change_taken_as_resolved": "0.8 eV"}}, "failed": {"a barrier's change between two metals on one substrate": "an error of 0.44 eV, against a bar of 0.40 and 0.38 for predicting no change", "work of separation": "an error in a change of 1.04 J/m², against a bar of 0.45 and 0.54 for predicting no change"}}, "known_limit": "Against measurements of liquid metals on crystals with a gap, this method's works of separation did worse than predicting no change. They are those of ideal, clean faces, and can be many times the measured ones, above all on diamond, SiC and nitrides. Our DFT code often warns that a k-mesh, which is shifted off Γ, lacks the crystal's symmetry. For 107 bulk crystals with that warning, the HSE06 gaps were within 0.1 eV of VASP's. Its effect on the slabs is untested.", "warnings": ["Nothing tests how far the two crystals would react in time, or whether this interface could be grown. Other faces, endings or oxygen contents can give very different values."], "caution": "Some of these results are doubtful; see the notes after them.", "substrate": {"formula": "BAs", "space_group": "F-43m", "lattice_lengths_A": [4.78, 4.78, 4.78], "face": "(110)", "cells_in_the_ending": 1, "outer_planes_before_relaxing": "BAs, BAs at 1.7 Å", "on_the_relaxed_bare_face": "each element's outermost atom lies at a depth of 0.0 Å for As and 0.5 Å for B", "hse06_gap_eV": 1.75, "r2scan_rvv10_gap_without_spin_orbit_coupling_eV": 1.34, "spin_orbit_coupling_included": true, "bare_ionisation_energy_eV": 5.45, "bare_electron_affinity_eV": 3.69}, "film": {"formula": "Ti2InN", "space_group": "P6_3/mmc", "lattice_lengths_A": [3.065, 3.065, 13.999], "face": "(0001)", "cells_in_the_ending": 1, "outer_planes_before_relaxing": "Ti, N at 1.1 Å, Ti at 2.2 Å", "on_the_relaxed_bare_face": "each element's outermost atom lies at a depth of 0.0 Å for Ti, 1.1 Å for N and 4.6 Å for In", "note": "The lattice lengths are the unstrained crystal's, and the bare levels the strained film's.", "bare_work_function_eV": 4.86}, "fit": "10 cells of Ti₂InN(0001) on 5 of BAs(110), with [14-50] along [1-11], in 80.8 Å² and 220 atoms; the film is strained by +4.4% and −4.9% in the plane and +0.3% along its normal", "values": {"electron_barrier_eV": 1.12, "hole_barrier_eV": 0.64, "work_of_separation_J_per_m2": 3.56, "shortest_distance_across_A": 2.16, "interface_dipole_eV": 0.05}, "standard_errors": {}, "definitions": {"electron_barrier_eV": "The substrate's conduction edge less the Fermi level.", "hole_barrier_eV": "The Fermi level less the substrate's valence edge.", "work_of_separation_J_per_m2": "The energy to part the interface into two relaxed slabs, with the film still strained.", "shortest_distance_across_A": "The shortest distance between an atom of the substrate and one of the film.", "interface_dipole_eV": "How far joining raises the film's levels against the substrate's, from where a common vacuum level puts them."}, "search": ["the learned potential PET-MAD, with D3's dispersion, relaxed 32 placings of 2 pairs of endings, and has a work of separation of 4.03 J/m² for this one", "BAs ends, before relaxing and in one cell of its face, in BAs, BAs at 1.7 Å", "Ti₂InN ends, before relaxing and in one cell of its face, in Ti, N at 1.1 Å, Ti at 2.2 Å"], "other_endings": [], "bonding": "shortest distance across 2.16 Å (Ti–B, the film's atom first); contacts within 1.17 times their covalent radii and 0.7 Å of both atoms' shortest: Ti–B 13.6 per nm² at 2.16–2.84 Å, Ti–As 14.9 per nm² at 2.36–3.02 Å", "structure": {"cell_A": [[-6.761, 4.78, 0.0], [-3.38, -9.561, 0.0], [0.0, 0.0, 50.4]], "symbols": "B As B As B As B As B As B As B As B As B As B As B As B As B As B As B As B As B As B As B As B As B As B As B As B As B As B As B As B As B As B As B As B As B As B As B As B As B As B As B As B As B As B As B As B As B As B As B As B As B As B As B As B As B As B As B As B As B As B As B As B As B As B As B As B As B As B As B As B As B As B As In Ti N Ti In Ti N Ti In Ti N Ti In Ti N Ti In Ti N Ti In Ti N Ti In Ti N Ti In Ti N Ti In Ti N Ti In Ti N Ti In Ti N Ti In Ti N Ti In Ti N Ti In Ti N Ti In Ti N Ti In Ti N Ti In Ti N Ti In Ti N Ti In Ti N Ti In Ti N Ti", "substrate_atoms": 140, "positions_from_the_learned_potential_A": [[-5.07, -2.66, 7.84], [-6.76, -3.66, 7.31], [-6.76, -0.0, 9.14], [-5.07, -1.17, 9.16], [-5.07, -2.4, 10.86], [-6.76, -3.59, 10.84], [-6.76, -4.78, 12.53], [-5.07, -1.2, 12.53], [-5.07, -2.39, 14.22], [-6.76, -3.59, 14.22], [-6.76, -4.78, 15.91], [-5.07, -1.2, 15.91], [-5.07, -2.39, 17.6], [-6.76, -3.59, 17.6], [-6.76, -0.0, 19.3], [-5.07, -1.2, 19.3], [-5.07, -2.39, 20.99], [-6.76, -3.59, 20.99], [-6.76, -4.78, 22.68], [-5.07, -1.2, 22.68], [-5.07, -2.39, 24.37], [-6.76, -3.59, 24.37], [-6.74, -4.79, 26.06], [-5.08, -1.2, 26.07], [-5.06, -2.39, 27.77], [-6.72, -3.65, 27.81], [-6.68, -4.85, 29.59], [-5.03, -1.03, 29.44], [-5.07, 2.12, 7.84], [-6.76, 1.12, 7.31], [-6.76, 4.78, 9.14], [-8.45, -5.95, 9.16], [-5.07, 2.38, 10.86], [-6.76, 1.19, 10.84], [-6.76, -0.0, 12.53], [-5.07, 3.59, 12.53], [-5.07, 2.39, 14.22], [-6.76, 1.2, 14.22], [-6.76, -0.0, 15.91], [-5.07, 3.59, 15.91], [-5.07, 2.39, 17.6], [-6.76, 1.2, 17.6], [-6.76, 4.78, 19.3], [-5.07, 3.59, 19.3], [-5.07, 2.39, 20.99], [-6.76, 1.2, 20.99], [-6.76, -0.0, 22.68], [-5.07, 3.59, 22.68], [-5.07, 2.39, 24.37], [-6.76, 1.2, 24.37], [-6.77, -0.0, 26.06], [-8.46, -5.96, 26.02], [-5.11, 2.39, 27.66], [-6.81, 1.21, 27.77], [-6.9, 0.02, 29.46], [-5.11, 3.52, 29.4], [-1.69, -2.66, 7.84], [-3.38, -3.66, 7.31], [-3.38, -0.0, 9.14], [-1.69, -1.17, 9.16], [-1.69, -2.4, 10.86], [-3.38, -3.59, 10.84], [-3.38, -4.78, 12.53], [-1.69, -1.2, 12.53], [-1.69, -2.39, 14.22], [-3.38, -3.59, 14.22], [-3.38, -4.78, 15.91], [-1.69, -1.2, 15.91], [-1.69, -2.39, 17.6], [-3.38, -3.59, 17.6], [-3.38, -0.0, 19.3], [-1.69, -1.2, 19.3], [-1.69, -2.39, 20.99], [-3.38, -3.59, 20.99], [-3.38, -4.78, 22.68], [-1.69, -1.2, 22.68], [-1.69, -2.39, 24.37], [-3.38, -3.59, 24.37], [-3.37, -4.77, 26.08], [-1.71, -1.2, 26.04], [-1.72, -2.37, 27.74], [-3.37, -3.6, 27.84], [-3.32, -4.8, 29.58], [-1.73, -1.15, 29.45], [-5.07, -7.44, 7.84], [-3.38, 1.12, 7.31], [-6.76, -4.79, 9.14], [-5.07, -5.95, 9.16], [-5.07, -7.18, 10.86], [-3.38, 1.19, 10.84], [-3.38, -0.0, 12.53], [-5.07, -5.98, 12.53], [-5.07, -7.17, 14.22], [-3.38, 1.2, 14.22], [-3.38, -0.0, 15.91], [-5.07, -5.98, 15.91], [-5.07, -7.17, 17.6], [-3.38, 1.2, 17.6], [-6.76, -4.78, 19.3], [-5.07, -5.98, 19.3], [-5.07, -7.17, 20.99], [-3.38, 1.2, 20.99], [-3.38, -0.0, 22.68], [-5.07, -5.98, 22.68], [-5.07, -7.17, 24.37], [-3.38, 1.2, 24.37], [-3.39, -0.01, 26.03], [-5.04, -5.95, 26.01], [-5.04, -7.18, 27.63], [-3.39, 1.26, 27.65], [-3.37, 0.26, 29.35], [-5.05, -6.17, 29.38], [-8.45, -2.66, 7.84], [-3.38, -8.44, 7.31], [-3.38, -4.79, 9.14], [-8.45, -1.17, 9.16], [-8.45, -2.4, 10.86], [-3.38, -8.37, 10.84], [0.0, 0.0, 12.53], [-8.45, -1.2, 12.53], [-8.45, -2.39, 14.22], [-3.38, -8.37, 14.22], [0.0, 0.0, 15.91], [-8.45, -1.2, 15.91], [-8.45, -2.39, 17.6], [-3.38, -8.37, 17.6], [-3.38, -4.78, 19.3], [-8.45, -1.2, 19.3], [-8.45, -2.39, 20.99], [-3.38, -8.37, 20.99], [0.0, 0.0, 22.68], [-8.45, -1.2, 22.68], [-8.45, -2.39, 24.37], [-3.38, -8.37, 24.37], [-0.02, -0.03, 26.04], [-8.44, -1.2, 26.02], [-8.43, -2.5, 27.62], [-3.38, -8.41, 27.73], [-3.33, -9.41, 29.54], [-8.43, -1.36, 29.24], [-4.92, -0.42, 43.09], [-3.13, -0.1, 40.62], [-4.38, 1.17, 39.51], [-4.95, -0.44, 38.4], [-3.16, -0.13, 36.04], [-4.94, -0.41, 33.71], [-4.35, 1.17, 32.53], [-3.18, -0.19, 31.46], [-1.88, -1.38, 43.09], [-6.85, 3.72, 40.62], [-1.34, 0.21, 39.51], [-1.91, -1.39, 38.4], [-6.88, 3.7, 36.04], [-1.9, -1.41, 33.67], [-1.35, 0.21, 32.53], [-6.85, 3.74, 31.47], [-4.25, -3.29, 43.09], [-2.46, -2.97, 40.62], [-3.7, -1.7, 39.51], [-4.27, -3.3, 38.4], [-2.48, -3.0, 36.04], [-4.27, -3.32, 33.72], [-3.7, -1.75, 32.62], [-2.48, -3.03, 31.41], [-6.61, -5.2, 43.09], [-4.82, -4.88, 40.62], [-6.07, -3.61, 39.51], [-6.64, -5.22, 38.4], [-4.85, -4.91, 36.04], [-6.66, -5.23, 33.68], [-6.12, -3.64, 32.63], [-4.84, -4.85, 31.49], [-5.6, 2.44, 43.09], [-7.19, -6.79, 40.62], [-8.44, -5.52, 39.51], [-5.63, 2.43, 38.4], [-7.22, -6.82, 36.04], [-5.6, 2.43, 33.65], [-8.4, -5.52, 32.53], [-7.1, -6.82, 31.4], [-7.97, 0.53, 43.09], [-6.18, 0.86, 40.62], [-7.42, 2.12, 39.51], [-7.99, 0.52, 38.4], [-6.2, 0.83, 36.04], [-7.98, 0.55, 33.71], [-7.42, 2.11, 32.53], [-6.17, 0.84, 31.46], [-3.57, -6.16, 43.09], [-8.54, -1.06, 40.62], [-3.03, -4.57, 39.51], [-3.6, -6.17, 38.4], [-8.57, -1.08, 36.04], [-3.61, -6.2, 33.68], [-3.05, -4.56, 32.68], [-8.55, -0.95, 31.54], [-2.56, 1.49, 43.09], [-4.15, -7.75, 40.62], [-5.39, -6.48, 39.51], [-2.58, 1.48, 38.4], [-4.17, -7.78, 36.04], [-2.57, 1.46, 33.66], [-5.39, -6.48, 32.6], [-4.14, -7.76, 31.42], [-7.29, -2.34, 43.09], [-5.5, -2.01, 40.62], [-6.74, -0.74, 39.51], [-7.32, -2.35, 38.4], [-5.53, -2.04, 36.04], [-7.36, -2.35, 33.69], [-6.74, -0.73, 32.6], [-5.49, -2.05, 31.63], [-9.66, -4.25, 43.09], [-7.87, -3.92, 40.62], [-9.11, -2.66, 39.51], [-9.68, -4.26, 38.4], [-7.89, -3.95, 36.04], [-9.68, -4.26, 33.66], [-9.14, -2.64, 32.53], [-7.9, -3.94, 31.38]], "relaxed_positions_A": [[-5.07, -2.66, 7.84], [-6.76, -3.66, 7.31], [-6.76, -0.0, 9.14], [-5.07, -1.17, 9.16], [-5.07, -2.4, 10.86], [-6.76, -3.59, 10.84], [-6.76, -4.78, 12.53], [-5.07, -1.2, 12.53], [-5.07, -2.39, 14.22], [-6.76, -3.59, 14.22], [-6.76, -4.78, 15.91], [-5.07, -1.2, 15.91], [-5.07, -2.39, 17.6], [-6.76, -3.59, 17.6], [-6.76, 0.0, 19.3], [-5.07, -1.2, 19.3], [-5.07, -2.39, 20.99], [-6.76, -3.59, 20.99], [-6.76, -4.78, 22.68], [-5.07, -1.2, 22.68], [-5.07, -2.39, 24.37], [-6.76, -3.59, 24.37], [-6.74, -4.79, 26.07], [-5.08, -1.2, 26.08], [-5.05, -2.38, 27.79], [-6.71, -3.66, 27.82], [-6.66, -4.83, 29.61], [-5.06, -1.02, 29.44], [-5.07, 2.12, 7.84], [-6.76, 1.12, 7.31], [-6.76, 4.78, 9.14], [-8.45, -5.95, 9.16], [-5.07, 2.38, 10.86], [-6.76, 1.19, 10.84], [-6.76, 0.0, 12.53], [-5.07, 3.59, 12.53], [-5.07, 2.39, 14.22], [-6.76, 1.2, 14.22], [-6.76, 0.0, 15.91], [-5.07, 3.59, 15.91], [-5.07, 2.39, 17.6], [-6.76, 1.2, 17.6], [-6.76, 4.78, 19.3], [-5.07, 3.59, 19.3], [-5.07, 2.39, 20.99], [-6.76, 1.2, 20.99], [-6.76, 0.0, 22.68], [-5.07, 3.59, 22.68], [-5.07, 2.39, 24.37], [-6.76, 1.2, 24.37], [-6.77, 0.01, 26.07], [-8.46, -5.96, 26.03], [-5.11, 2.41, 27.69], [-6.82, 1.22, 27.78], [-6.9, 0.03, 29.47], [-5.12, 3.53, 29.43], [-1.69, -2.66, 7.84], [-3.38, -3.66, 7.31], [-3.38, -0.0, 9.14], [-1.69, -1.17, 9.16], [-1.69, -2.4, 10.86], [-3.38, -3.59, 10.84], [-3.38, -4.78, 12.53], [-1.69, -1.2, 12.53], [-1.69, -2.39, 14.22], [-3.38, -3.59, 14.22], [-3.38, -4.78, 15.91], [-1.69, -1.2, 15.91], [-1.69, -2.39, 17.6], [-3.38, -3.59, 17.6], [-3.38, 0.0, 19.3], [-1.69, -1.2, 19.3], [-1.69, -2.39, 20.99], [-3.38, -3.59, 20.99], [-3.38, -4.78, 22.68], [-1.69, -1.2, 22.68], [-1.69, -2.39, 24.37], [-3.38, -3.59, 24.37], [-3.36, -4.76, 26.08], [-1.71, -1.19, 26.05], [-1.72, -2.35, 27.75], [-3.37, -3.59, 27.85], [-3.3, -4.8, 29.57], [-1.74, -1.13, 29.47], [-5.07, -7.44, 7.84], [-3.38, 1.12, 7.31], [-6.76, -4.79, 9.14], [-5.07, -5.95, 9.16], [-5.07, -7.18, 10.86], [-3.38, 1.19, 10.84], [-3.38, 0.0, 12.53], [-5.07, -5.98, 12.53], [-5.07, -7.17, 14.22], [-3.38, 1.2, 14.22], [-3.38, 0.0, 15.91], [-5.07, -5.98, 15.91], [-5.07, -7.17, 17.6], [-3.38, 1.2, 17.6], [-6.76, -4.78, 19.3], [-5.07, -5.98, 19.3], [-5.07, -7.17, 20.99], [-3.38, 1.2, 20.99], [-3.38, 0.0, 22.68], [-5.07, -5.98, 22.68], [-5.07, -7.17, 24.37], [-3.38, 1.2, 24.37], [-3.4, 0.0, 26.04], [-5.04, -5.96, 26.02], [-5.04, -7.18, 27.63], [-3.39, 1.27, 27.67], [-3.38, 0.29, 29.39], [-5.0, -6.16, 29.39], [-8.45, -2.66, 7.84], [-3.38, -8.44, 7.31], [-3.38, -4.79, 9.14], [-8.45, -1.17, 9.16], [-8.45, -2.4, 10.86], [-3.38, -8.37, 10.84], [0.0, 0.0, 12.53], [-8.45, -1.2, 12.53], [-8.45, -2.39, 14.22], [-3.38, -8.37, 14.22], [0.0, 0.0, 15.91], [-8.45, -1.2, 15.91], [-8.45, -2.39, 17.6], [-3.38, -8.37, 17.6], [-3.38, -4.78, 19.3], [-8.45, -1.2, 19.3], [-8.45, -2.39, 20.99], [-3.38, -8.37, 20.99], [0.0, 0.0, 22.68], [-8.45, -1.2, 22.68], [-8.45, -2.39, 24.37], [-3.38, -8.37, 24.37], [-0.01, -0.02, 26.04], [-8.44, -1.21, 26.03], [-8.42, -2.51, 27.63], [-3.37, -8.41, 27.73], [-3.34, -9.39, 29.55], [-8.42, -1.35, 29.24], [-4.95, -0.48, 43.17], [-3.16, -0.16, 40.7], [-4.41, 1.11, 39.59], [-4.98, -0.49, 38.48], [-3.19, -0.18, 36.12], [-4.94, -0.43, 33.77], [-4.35, 1.16, 32.6], [-3.19, -0.18, 31.49], [-1.91, -1.43, 43.17], [-6.88, 3.67, 40.7], [-1.37, 0.16, 39.59], [-1.94, -1.45, 38.48], [-6.91, 3.64, 36.12], [-1.89, -1.41, 33.73], [-1.35, 0.2, 32.58], [-6.83, 3.73, 31.49], [-4.28, -3.35, 43.17], [-2.49, -3.02, 40.7], [-3.73, -1.76, 39.59], [-4.3, -3.36, 38.48], [-2.51, -3.05, 36.12], [-4.28, -3.33, 33.78], [-3.7, -1.75, 32.68], [-2.51, -3.03, 31.47], [-6.64, -5.26, 43.17], [-4.85, -4.94, 40.7], [-6.1, -3.67, 39.59], [-6.67, -5.27, 38.48], [-4.88, -4.96, 36.12], [-6.67, -5.26, 33.74], [-6.12, -3.66, 32.69], [-4.86, -4.85, 31.5], [-5.63, 2.39, 43.17], [-7.22, -6.85, 40.7], [-8.46, -5.58, 39.59], [-5.66, 2.38, 38.48], [-7.24, -6.88, 36.12], [-5.63, 2.41, 33.71], [-8.4, -5.54, 32.6], [-7.12, -6.82, 31.44], [-8.0, 0.48, 43.17], [-6.2, 0.8, 40.7], [-7.45, 2.07, 39.59], [-8.02, 0.46, 38.48], [-6.23, 0.77, 36.12], [-7.97, 0.53, 33.76], [-7.44, 2.09, 32.58], [-6.18, 0.84, 31.49], [-3.6, -6.22, 43.17], [-8.57, -1.11, 40.7], [-3.06, -4.62, 39.59], [-3.63, -6.23, 38.48], [-8.6, -1.14, 36.12], [-3.62, -6.22, 33.73], [-3.05, -4.57, 32.73], [-8.55, -0.95, 31.56], [-2.59, 1.43, 43.17], [-4.18, -7.8, 40.7], [-5.42, -6.54, 39.59], [-2.61, 1.42, 38.48], [-4.2, -7.83, 36.12], [-2.58, 1.44, 33.71], [-5.39, -6.49, 32.63], [-4.13, -7.78, 31.44], [-7.32, -2.39, 43.17], [-5.53, -2.07, 40.7], [-6.77, -0.8, 39.59], [-7.35, -2.4, 38.48], [-5.55, -2.09, 36.12], [-7.37, -2.37, 33.73], [-6.73, -0.75, 32.64], [-5.49, -2.07, 31.66], [-9.69, -4.3, 43.17], [-7.9, -3.98, 40.7], [-9.14, -2.71, 39.59], [-9.71, -4.32, 38.48], [-7.92, -4.01, 36.12], [-9.68, -4.29, 33.71], [-9.15, -2.65, 32.58], [-7.87, -3.94, 31.42]], "largest_force_eV_per_A": 0.015}, "notes_on_the_results": {"warnings": ["Alone, the slab of BAs has states deep in its gap, as a face that isn't fully reconstructed does. Its bare levels, the dipole and the work may therefore be far from a real surface's, and so may the line-up where the crystals hardly bond."]}, "run_times": ["structure search with the learned potential PET-MAD and D3 (220 atoms): 523 s on 16 vCPUs (AMD EPYC).", "r²SCAN+rVV10 potentials and edges of a bulk crystal in our DFT code (2 atoms): 4 s on 16 vCPUs (AMD EPYC).", "HSE06 band edges of a bulk crystal in our DFT code (2 atoms): 8 s on 16 vCPUs (Intel Xeon).", "r²SCAN+rVV10 relaxation of a slab in our DFT code, 3 runs (80 to 220 atoms): 148 to 508 s each on 16 vCPUs (AMD EPYC, Intel Xeon).", "r²SCAN+rVV10 single point of a slab in our DFT code (220 atoms): 319 s on 60 vCPUs (AMD EPYC).", "r²SCAN+rVV10 single point of a slab in our DFT code, 2 runs (80 to 140 atoms): 128 to 220 s each on 16 vCPUs (AMD EPYC, Intel Xeon)."]}